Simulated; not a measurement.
{"material": "Fm-3m CaF₂(111) on C2/c Bi₂Se₃O₁₀(110)", "family": "junctions of semiconductors and insulators", "design": {"substrate": "Bi2Se3O10", "film": "CaF2", "fit": 1}, "method": "One abrupt interface between two stoichiometric slabs in vacuum, at 0 K, with the film strained to the substrate. Indices are on the axes of each space group's standard setting. Each crystal was relaxed beforehand in r²SCAN+rVV10 in VASP. The learned potential PET-MAD ranked its faces and endings, and with D3 chose the arrangement, and but for magnetic metals and some other magnets set the film's thinning and inner displacements and each slab's far face, which DFT holds as they are. r²SCAN+rVV10 in our DFT code (PAW, 480 eV, dipole correction) relaxed up to 6 Å on each side of the interface, and the same atoms of each slab alone, for up to three pairs of endings. The values are those of the pair with the highest work of separation less the cost of its two cuts, which is the potential's less what the bare slabs gain in DFT. Band edges are those of the unstrained bulk crystals in HSE06, plus any spin–orbit shift, lined up by the atoms' potentials in each slab's middle, and followed to the interface along any field there. The spin–orbit shifts of Bi₂Se₃O₁₀ are HSE06's own, on that build. They're how far the whole zone's edges move, against the mean potential, when the coupling is turned on.", "check_against_measurements": {"summary": "The valence offsets were compared with published measurements on 103 pairs, whatever face was measured, and the conduction offsets on 40, many of them derived from measured gaps. They were 0.91 and 0.93 eV off (root mean square). Half of the valence offsets were within 0.38 eV, but 19 missed by over 1 eV, and the worst by 3.9 eV. Sorted afterwards, those with a face that is said to be made neutral by a partly filled plane, or with a warning of a field, did no better than predicting no change, and those with a gap of over 6 eV were about 1.2 eV off. The work and the dipole are unchecked. About a fifth of the library was added after this comparison: most of its magnets, ordered alloys and semimetals, every crystal of over 24 atoms, and those with Pr, Nd or a noble gas.", "properties": {"valence offset": {"bar": "missed, with a mean error in a change of 0.92 eV, against a bar of 0.35 and 1.76 for predicting no change", "least_change_taken_as_resolved": "0.95 eV"}, "conduction offset": {"bar": "missed, with a mean error in a change of 0.70 eV, against a bar of 0.35 and 1.42 for predicting no change", "least_change_taken_as_resolved": "0.95 eV"}}}, "known_limit": "Our DFT code often warns that a k-mesh, which is shifted off Γ, lacks the crystal's symmetry. For 107 bulk crystals with that warning, the HSE06 gaps were within 0.1 eV of VASP's. Its effect on the slabs is untested.", "warnings": ["Only those faces of Bi₂Se₃O₁₀ that have small cells were tried, so it may have one of lower energy.", "Nothing tests how far the two crystals would react in time, or whether this interface could be grown. Other faces, endings or oxygen contents can give very different values."], "caution": "Some of these results are doubtful; see the notes after them.", "substrate": {"formula": "Bi2Se3O10", "space_group": "C2/c", "lattice_lengths_A": [15.754, 7.417, 8.029], "face": "(110)", "cells_in_the_ending": 1, "outer_planes_before_relaxing": "O, O at 0.3 Å, Se at 0.6 Å, O at 1.0 Å (the cut goes through a plane of O₂, and leaves it partly filled, with O)", "on_the_relaxed_bare_face": "each element's outermost atom lies at a depth of 0.0 Å for O, 0.4 Å for Se and 1.9 Å for Bi", "hse06_gap_eV": 4.45, "r2scan_rvv10_gap_without_spin_orbit_coupling_eV": 3.95, "spin_orbit_coupling_included": true, "bare_ionisation_energy_eV": 7.98, "bare_electron_affinity_eV": 3.53}, "film": {"formula": "CaF2", "space_group": "Fm-3m", "lattice_lengths_A": [5.427, 5.427, 5.427], "face": "(111)", "cells_in_the_ending": 1, "outer_planes_before_relaxing": "F, Ca at 0.8 Å, F at 1.6 Å", "on_the_relaxed_bare_face": "each element's outermost atom lies at a depth of 0.0 Å for F and 0.8 Å for Ca", "note": "The lattice lengths are the unstrained crystal's, and the bare levels the strained film's.", "hse06_gap_eV": 9.49, "r2scan_rvv10_gap_without_spin_orbit_coupling_eV": 7.94, "spin_orbit_coupling_included": false, "bare_ionisation_energy_eV": 9.59, "bare_electron_affinity_eV": 0.09}, "fit": "10 cells of CaF₂(111) on 2 of Bi₂Se₃O₁₀(110), with [01-1] along [001], in 131.0 Å² and 360 atoms; the film is strained by +4.6% and −1.8% in the plane and −1.1% along its normal", "values": {"valence_offset_eV": -1.8, "conduction_offset_eV": 3.24, "work_of_separation_J_per_m2": 0.4, "shortest_distance_across_A": 2.17, "interface_dipole_eV": -0.2, "alignment": "straddling (type I), with the lower conduction edge in Bi₂Se₃O₁₀ and the higher valence edge in Bi₂Se₃O₁₀"}, "standard_errors": {}, "definitions": {"valence_offset_eV": "The film's valence edge less the substrate's.", "conduction_offset_eV": "The film's conduction edge less the substrate's.", "work_of_separation_J_per_m2": "The energy to part the interface into two relaxed slabs, with the film still strained.", "shortest_distance_across_A": "The shortest distance between an atom of the substrate and one of the film.", "interface_dipole_eV": "How far joining raises the film's levels against the substrate's, from where a common vacuum level puts them."}, "search": ["the learned potential PET-MAD, with D3's dispersion, relaxed 32 placings, and has a work of separation of 0.41 J/m² for this one", "Bi₂Se₃O₁₀ ends, before relaxing and in one cell of its face, in O, O at 0.3 Å, Se at 0.6 Å, O at 1.0 Å (the cut goes through a plane of O₂, and leaves it partly filled, with O)", "CaF₂ ends, before relaxing and in one cell of its face, in F, Ca at 0.8 Å, F at 1.6 Å"], "other_endings": [], "bonding": "shortest distance across 2.17 Å (F–Bi, the film's atom first); contacts within 1.17 times their covalent radii and 0.7 Å of both atoms' shortest: F–Bi 1.5 per nm² at 2.17–2.27 Å, Ca–O 3.8 per nm² at 2.43–2.80 Å", "structure": {"cell_A": [[8.029, 0.0, 0.0], [1.95, 16.317, 0.0], [0.0, 0.0, 51.84]], "symbols": "O O Se O Bi Se O O O O Se O O O Bi Bi O O O Se O O O O Se Bi O Se O O O O Se O Bi Se O O O O Se O O O Bi Bi O O O Se O O O O Se Bi O Se O O O O Se O Bi Se O O O O Se O O O Bi Bi O O O Se O O O O Se Bi O Se O O O O Se O Bi Se O O O O Se O O O Bi Bi O O O Se O O O O Se Bi O Se O O O O Se O Bi Se O O O O Se O O O Bi Bi O O O Se O O O O Se Bi O Se O O O O Se O Bi Se O O O O Se O O O Bi Bi O O O Se O O O O Se Bi O Se O O F Ca F F Ca F F Ca F F Ca F F Ca F F Ca F F Ca F F Ca F F Ca F F Ca F F Ca F F Ca F F Ca F F Ca F F Ca F F Ca F F Ca F F Ca F F Ca F F Ca F F Ca F F Ca F F Ca F F Ca F F Ca F F Ca F F Ca F F Ca F F Ca F F Ca F F Ca F F Ca F F Ca F F Ca F F Ca F F Ca F F Ca F F Ca F F Ca F F Ca F F Ca F F Ca F F Ca F F Ca F F Ca F F Ca F F Ca F F Ca F F Ca F F Ca F F Ca F F Ca F F Ca F F Ca F F Ca F F Ca F F Ca F F Ca F F Ca F F Ca F", "substrate_atoms": 180, "positions_from_the_learned_potential_A": [[6.15, 3.97, 6.7], [0.62, 4.83, 7.32], [7.08, 5.34, 7.12], [3.28, 4.72, 7.98], [5.01, 3.43, 8.58], [2.95, 6.4, 8.13], [4.54, 0.77, 8.47], [4.47, 6.99, 8.56], [3.86, 16.2, 8.47], [6.62, 5.19, 8.86], [3.08, 0.8, 9.2], [7.12, 2.33, 9.26], [2.67, 2.4, 9.2], [2.06, 6.28, 9.62], [1.12, 4.25, 9.77], [5.86, 6.79, 10.29], [4.74, 4.76, 10.58], [7.16, 0.13, 10.94], [3.02, 0.24, 10.76], [7.0, 1.76, 10.81], [7.97, 5.46, 11.36], [8.19, 2.53, 11.63], [2.41, 4.17, 11.68], [5.48, 2.01, 11.39], [4.01, 4.43, 12.12], [1.8, 7.69, 12.2], [3.91, 6.11, 12.64], [8.0, 4.95, 13.04], [6.21, 8.02, 13.04], [6.34, 5.17, 13.35], [3.64, 1.03, 13.36], [8.76, 6.35, 13.67], [1.98, 1.26, 13.68], [6.07, 0.1, 14.07], [5.1, 6.66, 14.49], [6.0, 1.76, 14.66], [4.35, 4.23, 15.0], [7.66, 1.88, 15.03], [1.61, 3.77, 15.24], [2.06, 0.76, 15.37], [2.98, 4.41, 15.91], [6.91, 5.97, 15.96], [2.9, 6.05, 16.11], [5.24, 1.45, 16.17], [1.08, 7.64, 16.41], [0.87, 1.93, 16.9], [4.74, 8.13, 17.15], [7.08, 3.53, 17.21], [3.07, 3.6, 17.36], [7.0, 5.17, 17.4], [2.93, 0.66, 17.95], [8.37, 5.8, 18.08], [2.32, 7.69, 18.29], [5.63, 5.34, 18.31], [3.98, 7.81, 18.66], [4.88, 2.91, 18.83], [6.95, 1.32, 19.24], [3.01, 0.16, 19.64], [1.22, 3.23, 19.65], [1.35, 0.38, 19.96], [3.64, 4.4, 19.97], [3.77, 1.56, 20.27], [1.98, 4.63, 20.28], [6.07, 3.47, 20.68], [8.17, 1.83, 21.13], [6.02, 5.1, 21.31], [4.44, 7.67, 21.72], [7.69, 5.15, 21.65], [1.75, 7.18, 21.92], [2.06, 4.11, 21.96], [3.08, 7.83, 22.63], [1.84, 0.99, 22.66], [6.01, 1.25, 22.97], [5.25, 4.79, 22.8], [4.13, 2.74, 23.11], [0.93, 5.26, 23.49], [7.82, 3.39, 23.86], [7.04, 6.96, 23.53], [3.22, 7.11, 24.11], [1.92, 0.38, 24.21], [2.78, 3.93, 24.44], [3.35, 1.02, 24.75], [5.37, 3.19, 24.95], [0.6, 0.68, 25.1], [7.04, 3.3, 25.38], [5.2, 6.24, 25.31], [7.03, 5.01, 25.75], [3.01, 3.67, 26.17], [1.45, 3.8, 26.68], [3.61, 5.3, 26.48], [3.11, 12.13, 6.7], [5.61, 12.99, 7.32], [4.04, 13.5, 7.12], [8.27, 12.88, 7.98], [1.98, 11.59, 8.58], [7.94, 14.56, 8.13], [1.5, 8.93, 8.47], [9.45, 15.15, 8.56], [6.9, 8.04, 8.47], [3.58, 13.35, 8.86], [8.06, 8.96, 9.2], [4.08, 10.49, 9.26], [7.66, 10.56, 9.2], [7.05, 14.44, 9.62], [6.11, 12.41, 9.77], [2.82, 14.95, 10.29], [1.7, 12.92, 10.58], [4.12, 8.29, 10.94], [8.01, 8.4, 10.76], [3.96, 9.92, 10.81], [4.93, 13.62, 11.36], [5.15, 10.69, 11.63], [7.4, 12.33, 11.68], [2.44, 10.17, 11.39], [9.0, 12.59, 12.12], [6.79, 15.85, 12.2], [8.9, 14.27, 12.64], [4.96, 13.11, 13.04], [3.17, 16.17, 13.04], [3.3, 13.33, 13.35], [8.63, 9.19, 13.36], [5.72, 14.51, 13.67], [6.97, 9.42, 13.68], [3.03, 8.26, 14.07], [2.06, 14.82, 14.49], [2.96, 9.92, 14.66], [9.34, 12.39, 15.0], [4.62, 10.04, 15.03], [6.6, 11.93, 15.24], [7.05, 8.92, 15.37], [7.97, 12.57, 15.91], [3.87, 14.13, 15.96], [7.89, 14.21, 16.11], [2.2, 9.61, 16.17], [6.07, 15.8, 16.41], [5.86, 10.09, 16.9], [9.73, 16.28, 17.15], [4.04, 11.68, 17.21], [8.06, 11.76, 17.36], [3.96, 13.33, 17.4], [7.92, 8.82, 17.95], [5.33, 13.96, 18.08], [7.31, 15.85, 18.29], [2.59, 13.5, 18.31], [8.97, 15.97, 18.66], [1.84, 11.07, 18.83], [3.91, 9.48, 19.24], [8.0, 8.32, 19.64], [6.21, 11.39, 19.65], [6.34, 8.54, 19.96], [8.63, 12.56, 19.97], [8.76, 9.72, 20.27], [6.97, 12.79, 20.28], [3.03, 11.63, 20.68], [5.08, 10.04, 21.1], [2.94, 13.31, 21.24], [9.3, 15.79, 21.68], [4.56, 13.5, 21.67], [6.61, 15.38, 22.0], [7.01, 12.32, 21.95], [8.01, 15.94, 22.7], [6.87, 9.52, 22.64], [2.98, 9.49, 22.78], [2.13, 13.0, 22.71], [9.09, 10.95, 22.85], [5.86, 13.53, 23.51], [4.64, 11.66, 23.83], [4.02, 15.02, 24.18], [8.13, 15.07, 24.09], [7.14, 8.54, 23.94], [7.73, 11.99, 24.36], [8.67, 8.97, 24.38], [2.2, 11.31, 24.78], [6.02, 8.76, 25.12], [3.9, 11.16, 25.28], [1.92, 13.66, 25.37], [3.73, 12.63, 26.16], [7.66, 11.27, 25.97], [6.12, 11.65, 26.43], [8.52, 12.58, 26.75], [5.52, 2.57, 45.14], [7.53, 3.67, 44.35], [7.53, 1.48, 43.58], [7.52, 3.73, 42.04], [7.54, 1.54, 41.27], [5.52, 2.62, 40.5], [7.53, 1.61, 38.93], [5.52, 2.68, 38.16], [7.52, 3.75, 37.4], [5.52, 2.7, 35.83], [7.52, 3.77, 35.06], [7.53, 1.57, 34.3], [7.52, 3.84, 32.75], [7.54, 1.64, 32.03], [5.52, 2.77, 31.29], [7.5, 1.7, 29.76], [5.48, 2.72, 29.07], [7.31, 3.76, 28.27], [5.5, 9.1, 45.14], [7.5, 10.2, 44.35], [7.51, 8.01, 43.58], [7.5, 10.26, 42.04], [7.51, 8.07, 41.27], [5.5, 9.15, 40.5], [7.51, 8.14, 38.93], [5.5, 9.2, 38.16], [7.5, 10.27, 37.4], [5.5, 9.22, 35.83], [7.5, 10.29, 35.06], [7.51, 8.1, 34.3], [7.52, 10.32, 32.7], [7.48, 8.15, 31.92], [5.47, 9.26, 31.15], [7.27, 8.05, 29.58], [5.51, 9.3, 28.8], [7.6, 10.27, 28.29], [7.52, 5.84, 45.14], [1.49, 6.94, 44.35], [1.5, 4.74, 43.58], [1.49, 6.99, 42.04], [1.5, 4.81, 41.27], [7.52, 5.88, 40.5], [1.5, 4.87, 38.93], [7.52, 5.94, 38.16], [1.49, 7.01, 37.4], [7.51, 5.96, 35.83], [1.49, 7.03, 35.06], [1.5, 4.83, 34.3], [1.48, 7.14, 32.71], [1.48, 4.91, 31.98], [7.51, 5.95, 31.2], [1.41, 4.97, 29.65], [7.54, 5.94, 28.8], [1.44, 7.18, 28.12], [1.51, 2.57, 45.14], [3.51, 3.67, 44.35], [3.52, 1.48, 43.58], [3.51, 3.73, 42.04], [3.52, 1.54, 41.27], [1.51, 2.62, 40.5], [3.52, 1.61, 38.93], [1.51, 2.68, 38.16], [3.51, 3.75, 37.4], [1.5, 2.7, 35.83], [3.51, 3.77, 35.06], [3.52, 1.57, 34.3], [3.5, 3.84, 32.74], [3.51, 1.62, 32.02], [1.49, 2.73, 31.24], [3.53, 1.61, 29.79], [1.38, 2.78, 28.92], [3.5, 3.72, 28.53], [7.5, 12.36, 45.14], [9.5, 13.46, 44.35], [1.48, 11.27, 43.58], [9.5, 13.52, 42.04], [1.48, 11.33, 41.27], [7.49, 12.41, 40.5], [1.47, 11.4, 38.93], [7.49, 12.47, 38.16], [9.5, 13.54, 37.4], [7.49, 12.49, 35.83], [9.5, 13.56, 35.06], [1.48, 11.36, 34.3], [9.5, 13.58, 32.71], [1.48, 11.44, 31.91], [7.46, 12.46, 31.17], [1.53, 11.68, 29.5], [7.35, 12.52, 28.87], [2.21, 14.41, 27.39], [1.49, 9.1, 45.14], [3.49, 10.2, 44.35], [3.5, 8.01, 43.58], [3.49, 10.26, 42.04], [3.5, 8.07, 41.27], [1.48, 9.15, 40.5], [3.49, 8.14, 38.93], [1.48, 9.2, 38.16], [3.49, 10.27, 37.4], [1.48, 9.22, 35.83], [3.49, 10.29, 35.06], [3.49, 8.1, 34.3], [3.45, 10.33, 32.71], [3.5, 8.16, 31.94], [1.48, 9.25, 31.04], [3.61, 8.16, 29.53], [1.58, 9.32, 28.81], [3.48, 10.34, 27.98], [3.5, 5.84, 45.14], [5.51, 6.94, 44.35], [5.51, 4.74, 43.58], [5.5, 6.99, 42.04], [5.52, 4.81, 41.27], [3.5, 5.88, 40.5], [5.51, 4.87, 38.93], [3.5, 5.94, 38.16], [5.5, 7.01, 37.4], [3.5, 5.96, 35.83], [5.5, 7.03, 35.06], [5.51, 4.83, 34.3], [5.49, 7.11, 32.72], [5.49, 4.95, 31.96], [3.44, 5.99, 31.18], [5.47, 5.16, 29.6], [3.36, 5.97, 28.84], [5.52, 7.07, 27.41], [9.49, 15.63, 45.14], [1.52, 0.41, 44.35], [3.47, 14.53, 43.58], [1.51, 0.47, 42.04], [3.48, 14.6, 41.27], [9.49, 15.67, 40.5], [3.47, 14.66, 38.93], [9.49, 15.73, 38.16], [1.51, 0.48, 37.4], [9.49, 15.75, 35.83], [1.51, 0.5, 35.06], [3.47, 14.62, 34.3], [1.55, 0.54, 32.74], [3.49, 14.66, 31.97], [9.51, 15.79, 31.26], [3.41, 14.74, 29.69], [9.56, 15.94, 28.93], [1.55, 0.67, 28.18], [3.48, 12.36, 45.14], [5.49, 13.46, 44.35], [5.49, 11.27, 43.58], [5.48, 13.52, 42.04], [5.49, 11.33, 41.27], [3.48, 12.41, 40.5], [5.49, 11.4, 38.93], [3.48, 12.47, 38.16], [5.48, 13.54, 37.4], [3.48, 12.49, 35.83], [5.48, 13.56, 35.06], [5.49, 11.36, 34.3], [5.49, 13.59, 32.74], [5.47, 11.41, 31.96], [3.52, 12.48, 31.15], [5.45, 11.43, 29.59], [3.6, 12.61, 28.73], [5.52, 13.77, 28.28], [5.48, 15.63, 45.14], [5.53, 0.41, 44.35], [7.49, 14.53, 43.58], [5.53, 0.47, 42.04], [7.49, 14.6, 41.27], [5.47, 15.67, 40.5], [7.48, 14.66, 38.93], [5.47, 15.73, 38.16], [5.53, 0.48, 37.4], [5.47, 15.75, 35.83], [5.53, 0.5, 35.06], [7.49, 14.62, 34.3], [5.52, 0.55, 32.73], [7.52, 14.67, 31.94], [5.54, 15.69, 31.17], [7.76, 14.64, 29.58], [5.46, 15.89, 28.88], [5.53, 0.63, 28.17]], "relaxed_positions_A": [[6.15, 3.97, 6.7], [0.62, 4.83, 7.32], [7.08, 5.34, 7.12], [3.28, 4.72, 7.98], [5.01, 3.43, 8.58], [2.95, 6.4, 8.13], [4.54, 0.77, 8.47], [4.47, 6.99, 8.56], [3.86, 16.2, 8.47], [6.62, 5.19, 8.86], [3.08, 0.8, 9.2], [7.12, 2.33, 9.26], [2.67, 2.4, 9.2], [2.06, 6.28, 9.62], [1.12, 4.25, 9.77], [5.86, 6.79, 10.29], [4.74, 4.76, 10.58], [7.16, 0.13, 10.94], [3.02, 0.24, 10.76], [7.0, 1.76, 10.81], [7.97, 5.46, 11.36], [8.19, 2.53, 11.63], [2.41, 4.17, 11.68], [5.48, 2.01, 11.39], [4.01, 4.43, 12.12], [1.8, 7.69, 12.2], [3.91, 6.11, 12.64], [8.0, 4.95, 13.04], [6.21, 8.02, 13.04], [6.34, 5.17, 13.35], [3.64, 1.03, 13.36], [8.76, 6.35, 13.67], [1.98, 1.26, 13.68], [6.07, 0.1, 14.07], [5.1, 6.66, 14.49], [6.0, 1.76, 14.66], [4.35, 4.23, 15.0], [7.66, 1.88, 15.03], [1.61, 3.77, 15.24], [2.06, 0.76, 15.37], [2.98, 4.41, 15.91], [6.91, 5.97, 15.96], [2.9, 6.05, 16.11], [5.24, 1.45, 16.17], [1.08, 7.64, 16.41], [0.87, 1.93, 16.9], [4.74, 8.13, 17.15], [7.08, 3.53, 17.21], [3.07, 3.6, 17.36], [7.0, 5.17, 17.4], [2.93, 0.66, 17.95], [8.37, 5.8, 18.08], [2.32, 7.69, 18.29], [5.63, 5.34, 18.31], [3.98, 7.81, 18.66], [4.88, 2.91, 18.83], [6.95, 1.32, 19.24], [3.01, 0.16, 19.64], [1.22, 3.23, 19.65], [1.35, 0.38, 19.96], [3.64, 4.4, 19.97], [3.77, 1.56, 20.27], [1.98, 4.63, 20.28], [6.07, 3.47, 20.68], [8.17, 1.83, 21.13], [6.02, 5.1, 21.3], [4.45, 7.66, 21.72], [7.69, 5.18, 21.64], [1.77, 7.16, 21.92], [2.06, 4.1, 21.96], [3.08, 7.83, 22.63], [1.87, 0.99, 22.65], [6.0, 1.24, 22.93], [5.26, 4.79, 22.8], [4.14, 2.74, 23.11], [0.92, 5.25, 23.48], [7.83, 3.37, 23.84], [7.03, 6.96, 23.53], [3.23, 7.13, 24.11], [1.92, 0.39, 24.2], [2.8, 3.96, 24.44], [3.34, 1.05, 24.75], [5.38, 3.11, 24.96], [0.6, 0.7, 25.07], [7.04, 3.29, 25.36], [5.22, 6.28, 25.3], [7.01, 4.99, 25.71], [3.02, 3.7, 26.17], [1.46, 3.85, 26.68], [3.66, 5.3, 26.5], [3.11, 12.13, 6.7], [5.61, 12.99, 7.32], [4.04, 13.5, 7.12], [8.27, 12.88, 7.98], [1.98, 11.59, 8.58], [7.94, 14.56, 8.13], [1.5, 8.93, 8.47], [9.45, 15.15, 8.56], [6.9, 8.04, 8.47], [3.58, 13.35, 8.86], [8.06, 8.96, 9.2], [4.08, 10.49, 9.26], [7.66, 10.56, 9.2], [7.05, 14.44, 9.62], [6.11, 12.41, 9.77], [2.82, 14.95, 10.29], [1.7, 12.92, 10.58], [4.12, 8.29, 10.94], [8.01, 8.4, 10.76], [3.96, 9.92, 10.81], [4.93, 13.62, 11.36], [5.15, 10.69, 11.63], [7.4, 12.33, 11.68], [2.44, 10.17, 11.39], [9.0, 12.59, 12.12], [6.79, 15.85, 12.2], [8.9, 14.27, 12.64], [4.96, 13.11, 13.04], [3.17, 16.17, 13.04], [3.3, 13.33, 13.35], [8.63, 9.19, 13.36], [5.72, 14.51, 13.67], [6.97, 9.42, 13.68], [3.03, 8.26, 14.07], [2.06, 14.82, 14.49], [2.96, 9.92, 14.66], [9.34, 12.39, 15.0], [4.62, 10.04, 15.03], [6.6, 11.93, 15.24], [7.05, 8.92, 15.37], [7.97, 12.57, 15.91], [3.87, 14.13, 15.96], [7.89, 14.21, 16.11], [2.2, 9.61, 16.17], [6.07, 15.8, 16.41], [5.86, 10.09, 16.9], [9.73, 16.28, 17.15], [4.04, 11.68, 17.21], [8.06, 11.76, 17.36], [3.96, 13.33, 17.4], [7.92, 8.82, 17.95], [5.33, 13.96, 18.08], [7.31, 15.85, 18.29], [2.59, 13.5, 18.31], [8.97, 15.97, 18.66], [1.84, 11.07, 18.83], [3.91, 9.48, 19.24], [8.0, 8.32, 19.64], [6.21, 11.39, 19.65], [6.34, 8.54, 19.96], [8.63, 12.56, 19.97], [8.76, 9.72, 20.27], [6.97, 12.79, 20.28], [3.03, 11.63, 20.68], [5.08, 10.03, 21.09], [2.94, 13.32, 21.24], [9.32, 15.77, 21.7], [4.57, 13.51, 21.67], [6.64, 15.34, 22.01], [7.01, 12.31, 21.95], [8.02, 15.93, 22.7], [6.87, 9.53, 22.63], [2.98, 9.48, 22.75], [2.12, 13.01, 22.7], [9.09, 10.95, 22.83], [5.86, 13.51, 23.5], [4.66, 11.63, 23.83], [4.02, 15.03, 24.19], [8.14, 15.09, 24.11], [7.16, 8.55, 23.93], [7.75, 12.0, 24.37], [8.69, 8.95, 24.35], [2.21, 11.29, 24.77], [6.05, 8.77, 25.13], [3.9, 11.14, 25.27], [1.92, 13.66, 25.34], [3.75, 12.62, 26.15], [7.69, 11.26, 25.98], [6.16, 11.65, 26.46], [8.57, 12.57, 26.75], [5.52, 2.57, 45.1], [7.53, 3.67, 44.31], [7.53, 1.47, 43.54], [7.52, 3.73, 42.0], [7.53, 1.54, 41.23], [5.52, 2.62, 40.46], [7.53, 1.61, 38.89], [5.52, 2.67, 38.12], [7.52, 3.74, 37.36], [5.52, 2.69, 35.79], [7.52, 3.76, 35.03], [7.53, 1.57, 34.26], [7.51, 3.83, 32.73], [7.54, 1.64, 31.99], [5.52, 2.76, 31.24], [7.49, 1.68, 29.73], [5.47, 2.71, 29.01], [7.3, 3.76, 28.26], [5.5, 9.1, 45.1], [7.5, 10.19, 44.31], [7.51, 8.0, 43.54], [7.5, 10.25, 42.0], [7.51, 8.07, 41.23], [5.5, 9.14, 40.46], [7.51, 8.13, 38.89], [5.5, 9.2, 38.12], [7.5, 10.27, 37.36], [5.5, 9.22, 35.79], [7.5, 10.29, 35.03], [7.51, 8.09, 34.26], [7.52, 10.31, 32.68], [7.48, 8.14, 31.89], [5.47, 9.26, 31.14], [7.26, 8.04, 29.58], [5.51, 9.29, 28.78], [7.61, 10.25, 28.31], [7.52, 5.83, 45.1], [1.49, 6.93, 44.31], [1.5, 4.74, 43.54], [1.49, 6.99, 42.0], [1.5, 4.8, 41.23], [7.52, 5.88, 40.46], [1.5, 4.87, 38.89], [7.51, 5.94, 38.12], [1.49, 7.01, 37.36], [7.51, 5.96, 35.79], [1.49, 7.03, 35.03], [1.5, 4.83, 34.26], [1.47, 7.13, 32.69], [1.47, 4.9, 31.95], [7.51, 5.94, 31.19], [1.4, 4.98, 29.63], [7.53, 5.95, 28.78], [1.43, 7.18, 28.13], [1.51, 2.57, 45.1], [3.51, 3.67, 44.31], [3.52, 1.47, 43.54], [3.51, 3.73, 42.0], [3.52, 1.54, 41.23], [1.5, 2.62, 40.46], [3.51, 1.61, 38.89], [1.5, 2.67, 38.12], [3.51, 3.74, 37.36], [1.5, 2.69, 35.79], [3.51, 3.76, 35.03], [3.52, 1.57, 34.26], [3.5, 3.83, 32.71], [3.51, 1.62, 31.98], [1.49, 2.72, 31.21], [3.53, 1.6, 29.76], [1.36, 2.78, 28.89], [3.49, 3.72, 28.57], [7.49, 12.36, 45.1], [9.5, 13.46, 44.31], [1.48, 11.26, 43.54], [9.5, 13.52, 42.0], [1.48, 11.33, 41.23], [7.49, 12.41, 40.46], [1.47, 11.4, 38.89], [7.49, 12.46, 38.12], [9.5, 13.53, 37.36], [7.49, 12.48, 35.79], [9.5, 13.55, 35.03], [1.47, 11.36, 34.26], [9.5, 13.58, 32.68], [1.48, 11.44, 31.88], [7.45, 12.45, 31.16], [1.54, 11.68, 29.5], [7.35, 12.51, 28.85], [2.24, 14.43, 27.35], [1.48, 9.1, 45.1], [3.49, 10.19, 44.31], [3.5, 8.0, 43.54], [3.48, 10.25, 42.0], [3.5, 8.07, 41.23], [1.48, 9.14, 40.46], [3.49, 8.13, 38.89], [1.48, 9.2, 38.12], [3.49, 10.27, 37.36], [1.48, 9.22, 35.79], [3.49, 10.29, 35.03], [3.49, 8.09, 34.26], [3.45, 10.33, 32.69], [3.49, 8.15, 31.91], [1.48, 9.25, 31.03], [3.62, 8.14, 29.52], [1.59, 9.32, 28.8], [3.49, 10.33, 27.99], [3.5, 5.83, 45.1], [5.51, 6.93, 44.31], [5.51, 4.74, 43.54], [5.5, 6.99, 42.0], [5.52, 4.8, 41.23], [3.5, 5.88, 40.46], [5.51, 4.87, 38.89], [3.5, 5.94, 38.12], [5.5, 7.01, 37.36], [3.5, 5.96, 35.79], [5.5, 7.03, 35.03], [5.51, 4.83, 34.26], [5.48, 7.1, 32.69], [5.49, 4.94, 31.92], [3.43, 5.98, 31.17], [5.46, 5.18, 29.58], [3.35, 5.96, 28.83], [5.56, 7.09, 27.4], [9.49, 15.62, 45.1], [1.52, 0.4, 44.31], [3.47, 14.53, 43.54], [1.51, 0.46, 42.0], [3.47, 14.59, 41.23], [9.49, 15.67, 40.46], [3.47, 14.66, 38.89], [9.49, 15.73, 38.12], [1.51, 0.48, 37.36], [9.49, 15.75, 35.79], [1.51, 0.5, 35.03], [3.47, 14.62, 34.26], [1.55, 0.53, 32.71], [3.49, 14.65, 31.93], [9.51, 15.79, 31.24], [3.39, 14.72, 29.66], [9.55, 15.93, 28.9], [1.55, 0.66, 28.19], [3.48, 12.36, 45.1], [5.48, 13.46, 44.31], [5.49, 11.26, 43.54], [5.48, 13.52, 42.0], [5.49, 11.33, 41.23], [3.48, 12.41, 40.46], [5.49, 11.4, 38.89], [3.48, 12.46, 38.12], [5.48, 13.53, 37.36], [3.48, 12.48, 35.79], [5.48, 13.55, 35.03], [5.49, 11.36, 34.26], [5.49, 13.59, 32.71], [5.47, 11.41, 31.93], [3.52, 12.47, 31.14], [5.44, 11.42, 29.57], [3.6, 12.6, 28.71], [5.52, 13.76, 28.3], [5.48, 15.62, 45.1], [5.53, 0.4, 44.31], [7.49, 14.53, 43.54], [5.53, 0.46, 42.0], [7.49, 14.59, 41.23], [5.47, 15.67, 40.46], [7.48, 14.66, 38.89], [5.47, 15.73, 38.12], [5.53, 0.48, 37.36], [5.47, 15.75, 35.79], [5.53, 0.5, 35.03], [7.48, 14.62, 34.26], [5.52, 0.55, 32.7], [7.52, 14.67, 31.91], [5.54, 15.68, 31.14], [7.79, 14.61, 29.56], [5.44, 15.89, 28.85], [5.52, 0.6, 28.17]], "largest_force_eV_per_A": 0.073}, "notes_on_the_results": {"warnings": ["Bi₂Se₃O₁₀'s bare levels, and so the dipole, are those of its partly filled plane, and may be far from a real surface's. So may the line-up, where the crystals hardly bond.", "The joined cell has rearranged, moving an atom of F in CaF₂ by 1.4 Å, and another search could end elsewhere.", "The comparison with measurements had no search of the whole zone, and took every spin–orbit shift from r²SCAN, so it doesn't test how the edges of Bi₂Se₃O₁₀ are found here."]}, "run_times": ["structure search with the learned potential PET-MAD and D3 (360 atoms): 1,782 s on 16 vCPUs (AMD EPYC).", "r²SCAN+rVV10 potentials and edges of a bulk crystal in our DFT code, 2 runs (3 to 30 atoms): 9 to 12 s each on 16 vCPUs (AMD EPYC, Intel Xeon).", "HSE06 band edges of a bulk crystal in our DFT code (30 atoms): 10 s on 60 vCPUs (AMD EPYC).", "HSE06 band edges of a bulk crystal in our DFT code (3 atoms): 5 s on 16 vCPUs (Intel Xeon).", "r²SCAN+rVV10 relaxation of a slab in our DFT code, 3 runs (180 to 360 atoms): 233 to 2,181 s each on 16 vCPUs (AMD EPYC).", "r²SCAN+rVV10 single point of a slab in our DFT code (360 atoms): 664 s on 60 vCPUs (AMD EPYC).", "r²SCAN+rVV10 single point of a slab in our DFT code, 2 runs (180 atoms): 188 to 275 s each on 16 vCPUs (AMD EPYC).", "HSE06 band edges of Bi₂Se₃O₁₀, at listed points and over the zone, in our DFT code (30 atoms): 31 s on 16 vCPUs (Intel Xeon).", "HSE06 band edges of Bi₂Se₃O₁₀ over the zone, without and with spin–orbit coupling, each started from r²SCAN, in our DFT code (30 atoms): 659 s on 16 vCPUs (Intel Xeon).", "HSE06 band edges of CaF₂, at listed points and over the zone, in our DFT code (3 atoms): 7 s on 16 vCPUs (AMD EPYC)."]}